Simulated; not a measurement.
{"formula": "Y3PtSi3", "space_group": "Imm2", "property": "plasma frequency and Fermi velocity", "method": {"name": "r²SCAN", "program": "The DFT code and BoltzTraP2 26.3.1", "known_error": "In our tests on 28 metals, its plasma frequencies missed the measured ones by 13% in the median and were mostly too high, most of all in the magnets Fe and FeSn, at 1.7 and 2.6 times the measured."}, "notes": ["BoltzTraP2 interpolated the bands from 627 irreducible k-points. The sums over the Fermi surface are at 300 K, without spin–orbit coupling. The plasma frequency is Drude's, unscreened. All electrons are taken to have one mean free path λ, which isn't calculated. Correlations that make electrons heavier are left out.", "These are the figures of the magnetic order that is given, and can change much with that order."], "caution": "The crystal's structure or ground state is in some doubt; see the notes after the results.", "structure": {"cell": {"a": 3.952, "b": 4.205, "c": 17.89}, "sites": [["Y", "2a", 0, 0, 0], ["Y", "2a", 0, 0, 0.3686], ["Y", "2b", 0, 0.5, 0.6844], ["Pt", "2b", 0, 0.5, 0.1188], ["Si", "2a", 0, 0, 0.5381], ["Si", "2a", 0, 0, 0.8305], ["Si", "2b", 0, 0.5, 0.2491]], "relaxed_in": "r²SCAN", "starting_structure": "a guess, made by putting other elements into a known structure and scaling its cell"}, "values": {"plasma_frequency_eV": 2.69, "rms_fermi_velocity_1e5_m_per_s": 3.05, "resistivity_times_mean_free_path_1e-16_ohm_m2": 22.2, "lowest_plasma_frequency_eV": 1.78, "highest_plasma_frequency_eV": 3.26, "resistivity_times_mean_free_path_along_best_axis_1e-16_ohm_m2": 16.2, "resistivity_times_mean_free_path_along_worst_axis_1e-16_ohm_m2": 46.5, "spin_polarisation_of_current_percent": 12}, "ground_state": {"method": "r²SCAN", "program": "dft", "energy_above_hull_meV_per_atom": 54, "magnetic_order": "ferromagnetic", "kind_of_order_is_decided_in_this_method": false}, "notes_on_the_results": {"notes": ["The plasma frequency is 3.26 eV along a, 2.81 along b and 1.78 along c, with a root mean square of 2.69.", "The resistivity times λ is 16.2 × 10⁻¹⁶ Ω m² along a, 19.3 along b and 46.5 along c, with a harmonic mean of 22.2.", "The mean plasma frequency is 2.01 eV for the majority spin and 1.78 eV for the minority spin, which add in squares. In these sums the two spins have 0.35 and 0.28 states per eV and atom, with root-mean-square velocities of 3.08 and 3.02 × 10⁵ m/s. With one relaxation time, the current's spin polarisation is 12%, in favour of the majority spin.", "The remaining notes are on the crystal's structure and ground state.", "Another structure of this formula, one built by analogy with a form of Sc₃PtSi₃, in space group Pnma, lies 39 meV per atom below the crystal.", "The magnetic order is undecided, since the lowest states are too close to rank with confidence. DFT often gives a metal weak moments that the real one lacks, so this one's may not be real."]}, "run_times": {"this_property": ["r²SCAN single point with band energies, 5 runs (7 atoms, 640 k-points, spin-polarised): from 20 s (bands at 98 k-points) to 55 s (bands at 320 k-points) on 16 vCPUs, summing to 3.6 min.", "BoltzTraP2, band interpolation and Boltzmann transport, 3 runs (7 atoms, 10 bands): from 3 s (98 irreducible k-points) to 5 s (627 irreducible k-points) on 4 vCPUs (AMD EPYC), summing to 11 s.", "Together these used 59 vCPU-minutes."]}}